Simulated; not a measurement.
{"material": "amorphous Al₄₆Si₃₂Sr₂₂ oxide", "family": "silicate, aluminate and oxynitride glasses", "design": {"Al": 46, "Mg": 0, "Sr": 22, "La": 0, "Y": 0, "Sc": 0, "Ta": 0, "Ti": 0, "nitrogen": 0}, "nominal_atomic_percent": {"Al": 18.04, "Si": 12.55, "Sr": 8.63, "O": 60.78}, "method": "One small cell of this glass, which a learned potential quenched from the melt. r²SCAN in the DFT code relaxed the atoms without spin, in a cell whose volume the potential had set, and HSE06 was run on the result. A gap lies between a cell's highest filled and lowest empty levels at Γ, so tail and defect states count. The formation energy is from the elements' crystals and O₂ and N₂ molecules, with no correction. The quench is many orders of magnitude faster than any real melt's, and the glass has no hydrogen or pores, so a deposited film may be denser or lighter. This composition may crystallise or unmix when it is really melted.", "check_against_measurements": "None of these values has been checked against measurements.", "atoms_in_the_cell": {"Al": 14, "O": 47, "Si": 10, "Sr": 6}, "shows_crystalline_order": false, "formation_energy_ev_per_atom": -3.128, "r2scan_gap_ev": 4.448, "hse06_gap_ev": 5.504, "relaxation": {"converged": true, "steps": 6, "energy_change_ev": -0.066, "largest_force_left_ev_per_angstrom": 0.027}, "structure_from_the_learned_potential": {"cubic_cell_side_angstrom": 10.243, "positions_angstrom": {"Al": [[6.332, 0.032, 8.806], [1.997, 2.298, 5.435], [7.946, 8.526, 0.64], [7.982, 7.357, 8.465], [3.044, 3.185, 0.267], [7.144, 4.849, 3.158], [0.234, 7.218, 6.391], [10.004, 5.711, 3.658], [5.588, 4.655, 5.443], [8.987, 2.794, 4.63], [8.052, 1.256, 1.919], [7.785, 6.466, 5.659], [2.991, 6.281, 1.094], [3.198, 6.43, 6.102]], "O": [[6.565, 9.49, 4.67], [3.29, 8.196, 5.628], [6.74, 5.037, 1.467], [9.187, 7.44, 10.114], [3.85, 1.994, 1.174], [9.452, 6.816, 4.96], [3.069, 7.621, 2.216], [2.833, 2.937, 3.975], [2.397, 3.18, 6.923], [3.989, 3.459, 9.065], [3.797, 5.5, 7.506], [8.613, 9.853, 1.51], [0.746, 8.874, 6.001], [1.756, 9.734, 1.058], [2.899, 4.49, 1.628], [9.856, 1.698, 7.963], [6.882, 6.241, 9.331], [9.764, 4.763, 0.274], [9.097, 2.221, 0.807], [1.438, 5.26, 3.717], [7.291, 1.492, 8.474], [0.353, 2.765, 5.261], [6.278, 1.235, 1.941], [4.135, 9.973, 2.371], [4.954, 3.358, 6.558], [7.523, 8.989, 9.199], [2.597, 0.636, 5.618], [8.298, 10.224, 6.505], [0.751, 3.241, 2.288], [1.321, 2.891, 10.055], [1.474, 6.469, 0.244], [6.961, 5.172, 6.449], [9.289, 6.613, 7.543], [1.515, 6.11, 6.432], [5.73, 9.942, 7.197], [8.816, 4.366, 3.718], [5.18, 0.109, 10.069], [8.56, 1.488, 3.563], [9.811, 6.648, 2.2], [4.349, 5.798, 4.947], [8.093, 2.621, 6.197], [7.279, 7.856, 6.699], [7.042, 6.367, 4.057], [4.575, 6.22, 0.41], [6.612, 7.672, 1.341], [6.133, 3.736, 4.037], [1.811, 9.366, 3.685]], "Si": [[3.716, 3.889, 7.513], [6.163, 6.278, 0.578], [2.168, 9.337, 5.317], [6.877, 9.392, 6.23], [10.167, 6.353, 0.644], [8.442, 1.444, 7.275], [4.865, 0.77, 1.243], [2.626, 9.193, 2.239], [0.073, 3.295, 0.81], [2.053, 3.967, 3.0]], "Sr": [[0.265, 4.094, 7.547], [0.17, 0.31, 9.86], [6.567, 3.902, 8.473], [9.328, 9.395, 3.965], [5.204, 1.55, 4.389], [5.151, 7.759, 3.599]]}}, "structure_relaxed_by_dft": {"cubic_cell_side_angstrom": 10.243, "positions_angstrom": {"Al": [[6.309, 0.026, 8.773], [1.983, 2.294, 5.432], [7.933, 8.539, 0.624], [7.991, 7.355, 8.452], [3.03, 3.176, 0.28], [7.137, 4.851, 3.138], [0.249, 7.225, 6.4], [10.003, 5.718, 3.669], [5.603, 4.645, 5.451], [8.984, 2.789, 4.615], [8.036, 1.259, 1.918], [7.763, 6.46, 5.614], [2.991, 6.269, 1.078], [3.218, 6.437, 6.117]], "O": [[6.62, 9.477, 4.651], [3.298, 8.206, 5.63], [6.748, 5.039, 1.443], [9.181, 7.441, 10.15], [3.826, 1.957, 1.159], [9.446, 6.804, 4.989], [3.074, 7.601, 2.208], [2.836, 2.956, 3.995], [2.396, 3.171, 6.922], [3.974, 3.44, 9.072], [3.772, 5.492, 7.53], [8.599, 9.87, 1.489], [0.749, 8.882, 5.997], [1.744, 9.708, 1.045], [2.886, 4.477, 1.631], [9.813, 1.75, 7.963], [6.889, 6.241, 9.316], [9.734, 4.779, 0.365], [9.074, 2.243, 0.817], [1.435, 5.27, 3.71], [7.251, 1.498, 8.447], [0.339, 2.763, 5.27], [6.261, 1.244, 1.959], [4.133, 9.954, 2.366], [4.963, 3.366, 6.575], [7.533, 8.994, 9.172], [2.587, 0.633, 5.6], [8.313, 10.224, 6.519], [0.742, 3.22, 2.32], [1.292, 2.913, 10.077], [1.461, 6.454, 0.248], [6.988, 5.166, 6.447], [9.358, 6.648, 7.606], [1.527, 6.116, 6.408], [5.735, 9.92, 7.16], [8.81, 4.369, 3.706], [5.205, 0.084, 10.081], [8.569, 1.475, 3.552], [9.818, 6.695, 2.238], [4.389, 5.817, 4.977], [8.045, 2.586, 6.14], [7.301, 7.84, 6.677], [7.031, 6.372, 4.022], [4.577, 6.184, 0.395], [6.597, 7.679, 1.314], [6.142, 3.735, 4.036], [1.817, 9.343, 3.676]], "Si": [[3.714, 3.887, 7.518], [6.169, 6.282, 0.559], [2.176, 9.331, 5.309], [6.911, 9.379, 6.215], [10.162, 6.369, 0.688], [8.417, 1.467, 7.259], [4.863, 0.751, 1.252], [2.621, 9.17, 2.222], [0.054, 3.308, 0.853], [2.042, 3.966, 3.011]], "Sr": [[0.313, 4.137, 7.58], [0.205, 0.353, 9.828], [6.557, 3.908, 8.504], [9.349, 9.384, 3.922], [5.255, 1.55, 4.435], [5.149, 7.765, 3.61]]}}, "run_times": ["a learned potential's quench at 7 K/ps in LAMMPS, 4 melts to a run, 4 runs (398 to 400 atoms): 3,402 to 3,432 s each on 4 vCPUs (AMD EPYC).", "a learned potential's quench of 6 small cells in LAMMPS (79 atoms): 191 s on 4 vCPUs (AMD EPYC).", "r²SCAN relaxation, 6 runs (77 to 79 atoms): 32 to 51 s each on 16 vCPUs (Intel Xeon).", "r²SCAN single point, 6 runs (77 to 79 atoms): 7 to 16 s each on 16 vCPUs (Intel Xeon).", "HSE06 single point, 6 runs (77 to 79 atoms): 16 to 47 s each on 16 vCPUs (Intel Xeon)."]}